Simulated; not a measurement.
{"material": "One layer of ZrS₂ on one polar layer of α-In₂Se₃-type Ga₂Se₃, in both of its polarities", "series": ["One layer of a semiconductor on one of α-In₂Se₃-type Ga₂Se₃: the semiconductor, and with it the polar layer's strain changes", "One layer of ZrS₂ on one polar layer: the polar layer, and with it that layer's strain changes"], "method": "Plane-wave PAW DFT in VASP, with static nuclei and a dipole correction, for a free-standing stack. It's relaxed in r²SCAN+rVV10 at 480 eV and 12×12 k-points, and again in each of rev-vdW-DF2 and optB86b-vdW, on that method's own lattice. The cell has 1×1 of the semiconductor, on its own lattice, over 1×1 of the polar layer, which is strained to fit it. Their lattices are 0° apart. HSE06-D3(BJ) gives single points on the r²SCAN+rVV10 structures, at 350 eV and 9×9 k-points. Levels are generalised Kohn–Sham ones, on the mesh and the lines of symmetry, or for HSE06 on its mesh and at the main method's edges and valleys. Spin–orbit coupling is left out unless it's named, and starts with spin were tried in r²SCAN+rVV10. Each layer's type of structure is assumed, and it may never have been made in that form. In each polarity, every registry in which the layers share a threefold axis was roughly relaxed in rev-vdW-DF2, with the semiconductor as it is and turned by 60°, and all methods take the lowest. No lower symmetry was tried. Where the gap is small in r²SCAN+rVV10, rev-vdW-DF2, optB86b-vdW and rev-vdW-DF2 with spin–orbit coupling, the levels, the step and any moved electrons are from a single point with a smearing of 0.01 eV, in place of 0.05. Where a gap is closed, or so small that the smearing lets charge cross it, those k-points are too few. So unless a doubt says otherwise, the levels there, and any step and moved electrons, are from single points with 30×30 k-points and a smearing of 0.01 eV. Without spin–orbit coupling, so are the other polarity's step and levels, and the energy between the polarities, which then sets the binding energy of the one with the smaller gap. The structures keep the usual settings. The FFT grids are set by hand, so that compared runs share them, and VASP warns wherever one is under its accurate size.", "definitions": "The binding energy is against the layers alone on the same lattice, per area of one interface, and a spacing is between the facing planes of atoms. The potential's step is the electrostatic potential in the vacuum above less that below, and so is positive where the dipole points up. An electron's vacuum level is that much higher below than above. The polarisation is the dipole per area, which is ε₀ times the step. The moved electrons are those that cross the middle of a gap as the layers are put together. A layer's edge is its highest filled or lowest empty state that lies mostly on its atoms, and is null if under 70% of that state does, if it may be a nearly free state, if the filled and empty bands cross, or if none was among the calculated bands. An offset between the layers' edges is also null if it's under 0.2 eV and the bands overlap by over 0.05 eV.", "known_errors": ["These junctions weren't checked against measurements. The polar layer's strain moves its band edges, and a real junction would have a moiré in its place.", "These methods' gaps, HSE06's included, are usually under a free layer's quasiparticle gap, so they can close the gap, and move charge across it, where a real junction wouldn't."], "doubts": ["Some of these results are doubtful; see the notes after them."], "layers_from_the_bottom": [{"layer": "α-In₂Se₃-type Ga₂Se₃", "structure": "of α-In₂Se₃'s type", "r²SCAN+rVV10": {"own_lattice_constant_A": 3.776, "strain_percent": -2.64, "size_of_its_own_step_V": 1.35}}, {"layer": "ZrS₂", "structure": "octahedral (T)", "r²SCAN+rVV10": {"own_lattice_constant_A": 3.677, "strain_percent": 0.0, "size_of_its_own_step_V": 0.0}}], "polarities": {"its dipole towards the semiconductor, which lies on its fourfold side": {"binding_energy_meV_per_A2": {"r²SCAN+rVV10": 17.32}, "spacing_A": {"r²SCAN+rVV10": 3.11, "rev-vdW-DF2": 2.99, "optB86b-vdW": 3.0}, "potential's_step_V": {"r²SCAN+rVV10": 0.858, "rev-vdW-DF2": 0.373, "optB86b-vdW": 0.372}, "electrons_moved_up_to_the_semiconductor_1e12_per_cm2": {"r²SCAN+rVV10": [12.61]}, "gap_eV": {"r²SCAN+rVV10": -0.037, "rev-vdW-DF2": -0.081, "rev-vdW-DF2 with spin–orbit coupling": -0.072, "optB86b-vdW": -0.081}, "valence_and_conduction_edges_against_the_vacuum_above_eV": {"r²SCAN+rVV10": [-5.275, -5.312], "rev-vdW-DF2": [-5.452, -5.533], "rev-vdW-DF2 with spin–orbit coupling": [-5.462, -5.534], "optB86b-vdW": [-5.416, -5.497]}, "their_places": {"r²SCAN+rVV10": ["0.27 of the way from Γ to M, with 100% and 0% on the layers from the bottom", "M, with 1% and 99% on the layers from the bottom"], "rev-vdW-DF2 with spin–orbit coupling": ["0.24 of the way from Γ to M, with 100% and 0% on the layers from the bottom", "M, with 2% and 98% on the layers from the bottom"]}, "alignment": {"r²SCAN+rVV10": "broken, or nearly so, with the valence edge on the polar layer and the conduction edge on the semiconductor", "rev-vdW-DF2": "broken, or nearly so, with the valence edge on the polar layer and the conduction edge on the semiconductor", "rev-vdW-DF2 with spin–orbit coupling": "broken, or nearly so, with the valence edge on the polar layer and the conduction edge on the semiconductor", "optB86b-vdW": "broken, or nearly so, with the valence edge on the polar layer and the conduction edge on the semiconductor"}, "semiconductor's_valence_and_conduction_edges_over_the_polar_layer's_eV": {"r²SCAN+rVV10": [-1.543, -1.402], "rev-vdW-DF2": [-1.163, -0.987], "rev-vdW-DF2 with spin–orbit coupling": [-1.106, -0.969], "optB86b-vdW": [-1.162, -1.008]}, "semiconductor's_edges_against_the_vacuum_below_the_polar_layer_eV": {"r²SCAN+rVV10": [-7.676, -6.171], "rev-vdW-DF2": [-6.989, -5.906], "rev-vdW-DF2 with spin–orbit coupling": [-6.919, -5.885], "optB86b-vdW": [-6.95, -5.869]}}, "its dipole away from the semiconductor, which lies on its sixfold side": {"binding_energy_meV_per_A2": {"r²SCAN+rVV10": 17.44}, "spacing_A": {"r²SCAN+rVV10": 3.1, "rev-vdW-DF2": 3.0, "optB86b-vdW": 3.01}, "potential's_step_V": {"r²SCAN+rVV10": -1.38, "rev-vdW-DF2": -1.234, "optB86b-vdW": -1.251, "HSE06-D3(BJ)": -1.406}, "electrons_moved_up_to_the_semiconductor_1e12_per_cm2": {"r²SCAN+rVV10": [1.17]}, "gap_eV": {"r²SCAN+rVV10": 0.86, "HSE06": 1.287}, "valence_and_conduction_edges_against_the_vacuum_above_eV": {"r²SCAN+rVV10": [-6.176, -5.316], "HSE06": [-6.411, -5.123]}, "their_places": {"r²SCAN+rVV10": ["0.27 of the way from Γ to M, with 100% and 0% on the layers from the bottom", "M, with 5% and 95% on the layers from the bottom"], "rev-vdW-DF2 with spin–orbit coupling": ["0.24 of the way from Γ to M, with 100% and 0% on the layers from the bottom", "M, with 5% and 95% on the layers from the bottom"], "HSE06": ["0.24 of the way from Γ to M, with 100% and 0% on the layers from the bottom", "M, with 4% and 96% on the layers from the bottom"]}, "alignment": {"r²SCAN+rVV10": "staggered, with the valence edge on the polar layer and the conduction edge on the semiconductor", "rev-vdW-DF2": "staggered, with the valence edge on the polar layer and the conduction edge on the semiconductor", "rev-vdW-DF2 with spin–orbit coupling": "staggered, with the valence edge on the polar layer and the conduction edge on the semiconductor", "optB86b-vdW": "staggered, with the valence edge on the polar layer and the conduction edge on the semiconductor", "HSE06": "staggered, with the valence edge on the polar layer and the conduction edge on the semiconductor"}, "semiconductor's_valence_and_conduction_edges_over_the_polar_layer's_eV": {"r²SCAN+rVV10": [-0.656, -0.531], "rev-vdW-DF2": [-0.73, -0.56], "rev-vdW-DF2 with spin–orbit coupling": [-0.699, -0.554], "optB86b-vdW": [-0.725, -0.573], "HSE06": [-0.719, -0.557]}, "semiconductor's_edges_against_the_vacuum_below_the_polar_layer_eV": {"r²SCAN+rVV10": [-5.452, -3.936], "rev-vdW-DF2": [-5.389, -4.293], "rev-vdW-DF2 with spin–orbit coupling": [-5.349, -4.297], "optB86b-vdW": [-5.334, -4.24], "HSE06": [-5.724, -3.718]}}}, "changes_as_the_dipole_turns_towards_the_semiconductor": {"energy_meV_per_A2": {"r²SCAN+rVV10": 0.12, "rev-vdW-DF2": -0.79, "optB86b-vdW": -0.91}, "methods_agree_on_the_lower_polarity": "no", "potential's_step_V": {"r²SCAN+rVV10": 2.238, "rev-vdW-DF2": 1.607, "optB86b-vdW": 1.623}, "mean_electrostatic_potential_at_the_semiconductor's_atoms_over_the_polar_layer's_V": {"r²SCAN+rVV10": 0.907, "rev-vdW-DF2": 0.46, "rev-vdW-DF2 with spin–orbit coupling": 0.44, "optB86b-vdW": 0.463}, "semiconductor's_valence_edge_over_the_polar_layer's_eV": {"r²SCAN+rVV10": -0.887, "rev-vdW-DF2": -0.434, "rev-vdW-DF2 with spin–orbit coupling": -0.407, "optB86b-vdW": -0.438, "methods_agree_on_the_sign": "yes"}, "semiconductor's_conduction_edge_over_the_polar_layer's_eV": {"r²SCAN+rVV10": -0.871, "rev-vdW-DF2": -0.428, "rev-vdW-DF2 with spin–orbit coupling": -0.414, "optB86b-vdW": -0.435, "methods_agree_on_the_sign": "yes"}}, "r²SCAN+rVV10_structure_with_the_dipole_towards_the_semiconductor": {"cell_A": [[3.1841, -1.8383, 0.0], [3.1841, 1.8383, 0.0], [0.0, 0.0, 27.0]], "fractional_positions": {"Se": "0.3333 0.3333 0.2712; 0.6667 0.6667 0.3782; 0.3333 0.3333 0.5077", "Ga": "0.0000 0.0000 0.3183; 0.6667 0.6667 0.4643", "S": "0.0000 0.0000 0.6230; 0.3333 0.3333 0.7301", "Zr": "0.6667 0.6667 0.6767"}}, "notes_on_the_results": {"doubts": ["In r²SCAN+rVV10, rev-vdW-DF2, rev-vdW-DF2 with spin–orbit coupling and optB86b-vdW the gap with the dipole towards the semiconductor is under 0.15 eV, or closed (bands that overlap can show as a negative gap, or as a small positive one). So small a gap is rough, since the k-mesh and the smearing can move it by a few hundredths of an eV or more.", "No result for HSE06: VASP's electrons didn't converge."]}, "run_times": ["r²SCAN+rVV10 relaxation in VASP, 7 runs (3 to 8 atoms): 58 to 775 s each on 8 vCPUs (AMD EPYC, Intel Xeon).", "rev-vdW-DF2 relaxation in VASP, 17 runs (3 to 8 atoms): 82 to 462 s each on 8 vCPUs (AMD EPYC, Intel Xeon).", "r²SCAN+rVV10 single point and bands in VASP, 3 runs (8 atoms): 227 to 320 s each on 16 vCPUs (AMD EPYC).", "r²SCAN+rVV10 single point and bands in VASP, 2 runs (8 atoms): 300 to 376 s each on 32 vCPUs (AMD EPYC, Intel Xeon).", "r²SCAN+rVV10 single points in VASP (3 atoms): 358 s on 8 vCPUs (AMD EPYC).", "rev-vdW-DF2 single point and bands in VASP, 3 runs (8 atoms): 114 to 188 s each on 16 vCPUs (AMD EPYC, Intel Xeon).", "rev-vdW-DF2 single point and bands with spin–orbit coupling in VASP, 4 runs (8 atoms): 274 to 1,145 s each on 32 vCPUs (AMD EPYC, Intel Xeon).", "rev-vdW-DF2 single point and bands in VASP, 2 runs (8 atoms): 142 to 157 s each on 32 vCPUs (Intel Xeon).", "rev-vdW-DF2 single points in VASP (3 atoms): 70 s on 8 vCPUs (AMD EPYC).", "optB86b-vdW relaxation in VASP, 5 runs (3 to 8 atoms): 89 to 291 s each on 8 vCPUs (AMD EPYC, Intel Xeon).", "optB86b-vdW single point and bands in VASP, 3 runs (8 atoms): 86 to 138 s each on 16 vCPUs (AMD EPYC, Intel Xeon).", "optB86b-vdW single point and bands in VASP, 2 runs (8 atoms): 142 to 188 s each on 32 vCPUs (AMD EPYC).", "optB86b-vdW single points in VASP (3 atoms): 125 s on 8 vCPUs (Intel Xeon).", "r²SCAN+rVV10 single points with spin in VASP, 2 runs (8 atoms): 689 to 1,760 s each on 8 vCPUs (AMD EPYC).", "r²SCAN+rVV10 single points of the layers, together and alone, in VASP (8 atoms): 487 s on 8 vCPUs (AMD EPYC).", "HSE06-D3(BJ) single point in VASP (8 atoms): 964 s on 32 vCPUs (AMD EPYC).", "r²SCAN+rVV10 single points of the layers, together and alone, in VASP (8 atoms): 590 s on 32 vCPUs (Intel Xeon).", "hybrid's single point in VASP, with no result: 16,833 s on 32 vCPUs (AMD EPYC)."]}